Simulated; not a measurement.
{"reaction": "SnH2(CH3)2 + AlH3 → SnH3(CH3) + AlH2(CH3)", "what": "Exchange of ligands in the gas: CH3 on Sn changes places with H on the Al of AlH3.", "about": "One reaction of two uncharged molecules in the gas. The first is a precursor for atomic layer or chemical vapour deposition, a fragment of one or the product of its earlier exchanges, and the other a co-reactant, etchant, by-product or radical that it may meet. Such reactions run where doses overlap, and are only analogues of those on a surface. The reaction was listed by rule, so the same pair may react faster in another way, and its molecules may never have been made. Each is taken as a monomer, though some, such as BH3 and many of Al's, dimerise. Formulas show which atoms are joined, and no multiple bonds.", "method": {"program": "PySCF 2.15.1, in Gaussian basis sets with density fitting. Elements beyond Kr have scalar-relativistic core potentials, and lighter ones no relativity.", "search": "The learned potential OrbMol-v2 searched each molecule's shapes, conformers and spins. It sought the path from random guesses with the bonds half made, and by drawing the free molecules together, and followed each saddle down on both sides. Isomers of one complex are taken to interconvert freely.", "structures": "The lowest few forms of each molecule and the lowest path's saddles were relaxed in ωB97X-D3(BJ), in def2-TZVP with def2-SVP on C and H. So were that path's intermediates, and the reactants' complex and the deepest one where the potential binds them by over 34 kJ/mol, in one whole spin. That functional also gave the harmonic vibrations (by finite differences), the dipoles, the Mayer bond orders and the Hirshfeld charges, whose free atoms are spherical, spin-restricted Hartree–Fock ones.", "energies": "Single points on those structures in def2-TZVPD, with no counterpoise correction. ωB97M-V is the main method, and each molecule has the spin that is lowest in it. Open shells are unrestricted, and so is a singlet saddle, pair's complex or molecule with a partly filled d shell, where ωB97X-D3(BJ) finds that lower. Those states were tested for stability only in that functional, from which the others start. The d⁰ molecules of Cr, Ru and Os were tested too, unless a doubt says otherwise, but are taken as open shells only where all four functionals prefer that by 8 kJ/mol or more, since exact exchange favours it. Other singlet molecules are restricted and untested. r²SCAN has no exact exchange, and usually puts barriers too low. Spin–orbit coupling is left out, but for the levels of free O, OH and halogen atoms, which are from separate first-order PBE0 runs in our DFT code.", "CCSD(T)": "On restricted Hartree–Fock orbitals with a frozen core, in def2-TZVPP, plus MP2's change on going to def2-QZVPP. It isn't extrapolated to a complete basis. Transition metals' outer s and p shells, and the d shells of Ga to Br and In to I, are correlated in these valence bases with no counterpoise correction, which overbinds their saddles and complexes (by up to 26 kJ/mol, or 39%, in a few tests in MP2).", "thermal_terms": "Ideal gases at 1 bar, of rigid rotors with unscaled harmonic vibrations, each in one conformer. The entropy of modes under about 100 cm⁻¹ is damped by Grimme's formula. All the methods share these terms.", "rates": "Transition-state theory from the free reactants over each saddle, with Eckart's tunnelling. That is in series with their meeting, as hard spheres 5 Å across, and with the products' parting, by detailed balance with such a meeting (or for a single product, with its falling apart at kT/h). They're forward rates, in the limit of high pressure, with any complex in a steady state. An error of 10 kJ/mol changes one eightfold at 300 °C. The shared entropies' error can be tenfold too, and isn't in the spread."}, "known_errors": ["Against measurements on small molecules, ωB97M-V missed three of our five marks. Its reaction enthalpies are off by 7 kJ/mol on average (8%) in 27 cases with no transition metal, which passed, and by 20 (24%) in 14 with one, which missed. Its 16 rates of abstraction are off threefold on average, which passed. Its 12 other rates are off twentyfold, and their changes between like cases by 106%, which missed. The worst are its only two of transition metals: Ti(NMe2)4 with NH3 is ten million times too slow, for no known reason, and Fe(CO)4 with H2, which changes spin, 20,000 times too fast. Its 20 activation energies are off by 7 kJ/mol (42%), which missed. In that order CCSD(T), which lacks that Ti case, is off by 6%, 16%, elevenfold, eightfold and 21%. Four more cases have no calculated rate. Nearly all the rates are of silanes and germanes, and none is of Mo, W, Ru, Rh or Ir, nor of an exchange between centres, a silylation, an addition to an oxo or a transfer of O.", "In 47 random cases with a rate, most of them small, a separate search from other random starts gave one over ten times higher in 1 (2%), by 300,000 times, and over ten times lower in 2.", "DFT refines only the potential's lowest saddle for a stage, unless that fails. "], "molecules": {"SnH2(CH3)2": {"spin": "singlet", "reacting_bonds": ["Sn–C 2.13 Å, order 1.03"], "charges_e": ["Sn +0.43"], "dipole_D": 0.81, "symmetry_number": 2}, "AlH3": {"spin": "singlet", "reacting_bonds": ["Al–H 1.59 Å, order 0.95"], "charges_e": ["Al +0.49"], "dipole_D": 0.0, "symmetry_number": 6}, "SnH3(CH3)": {"spin": "singlet", "reacting_bonds": ["Sn–H 1.71 Å, order 0.95"], "charges_e": ["Sn +0.39"], "dipole_D": 0.78, "symmetry_number": 3}, "AlH2(CH3)": {"spin": "singlet", "reacting_bonds": ["Al–C 1.95 Å, order 1.07"], "charges_e": ["Al +0.52"], "dipole_D": 0.82, "symmetry_number": 2}}, "reaction_enthalpy_at_298_K_kJ_mol": {"ωB97M-V": -22.3, "PW6B95-D3(BJ)": -22.2, "PBE0-D3(BJ)": -22.7, "r²SCAN-D4": -24.9, "CCSD(T)": -15.3, "range": "9.6 kJ/mol, 45% of their mean size", "signs": "agree"}, "of_which_zero_point_kJ_mol": -0.1, "reaction_entropy_at_298_K_J_mol_K": 17.1, "ωB97M-V_reaction_free_energy_at_1_bar_kJ_mol": {"100 °C": -28.7, "200 °C": -30.4, "300 °C": -32.0, "400 °C": -33.7}, "paths": [{"whole_spin": "singlet", "tries": 128, "path": "The lowest found. A lower one may exist.", "stages": [{"saddle_between": "the reactants' complex and the products' complex, by descents in DFT", "imaginary_mode_cm-1": "271i", "enthalpy_over_the_free_reactants_at_298_K_kJ_mol": {"ωB97M-V": 34.4, "PW6B95-D3(BJ)": 23.3, "PBE0-D3(BJ)": 20.1, "r²SCAN-D4": 15.7, "CCSD(T)": 34.7, "range": "19.0 kJ/mol, 74% of their mean size", "signs": "agree"}, "of_which_zero_point_kJ_mol": 11.2, "entropy_at_298_K_J_mol_K": -152.6, "parting": ["Sn–C 2.51 Å, order 0.45", "Al–H 1.66 Å, order 0.57"], "forming": ["Sn–H 2.02 Å, order 0.33", "Al–C 2.09 Å, order 0.67"], "other_bonds_between_the_two": ["Sn–Al 2.84 Å, order 0.27"], "charge_on_the_first_reactants_atoms_e": 0.16, "structure_Å": "Sn 0.00 0.00 0.00; C 0.66 2.38 -0.42; H 0.86 2.53 0.65; H 1.57 2.00 -0.90; H 0.54 3.41 -0.82; C 0.18 -1.20 -1.73; H -0.78 -1.69 -1.96; H 0.46 -0.56 -2.58; H 0.96 -1.97 -1.59; H 1.55 0.13 0.75; H -1.04 -0.51 1.26; Al -1.26 2.23 -1.23; H -2.18 3.26 -0.43; H -1.72 0.70 -0.79; H -1.08 2.23 -2.80"}], "lowest_complexes_found": [{"what": "the products' complex", "enthalpy_over_the_free_reactants_at_298_K_kJ_mol": {"ωB97M-V": -51.3, "PW6B95-D3(BJ)": -57.4, "PBE0-D3(BJ)": -59.0, "r²SCAN-D4": -60.2, "range": "8.9 kJ/mol, 16% of their mean size", "signs": "agree"}, "entropy_at_298_K_J_mol_K": -127.0, "parting": ["Sn–C 4.04 Å, order 0.00", "Al–H 1.90 Å, order 0.26"], "forming": ["Sn–H 1.76 Å, order 0.68", "Al–C 1.96 Å, order 1.07"], "other_bonds_between_the_two": ["Sn–Al 3.11 Å, order 0.20"], "charge_on_the_first_reactants_atoms_e": 0.05}, {"what": "the reactants' complex", "enthalpy_over_the_free_reactants_at_298_K_kJ_mol": {"ωB97M-V": -40.4, "PW6B95-D3(BJ)": -47.3, "PBE0-D3(BJ)": -48.9, "r²SCAN-D4": -48.8, "range": "8.5 kJ/mol, 18% of their mean size", "signs": "agree"}, "entropy_at_298_K_J_mol_K": -119.1, "parting": ["Sn–C 2.12 Å, order 1.08", "Al–H 1.60 Å, order 0.89"], "forming": ["Sn–H 2.92 Å, order 0.05", "Al–C 3.64 Å, order 0.00"], "other_bonds_between_the_two": ["Sn–Al 3.09 Å, order 0.20", "H–Al 1.85 Å, order 0.29"], "charge_on_the_first_reactants_atoms_e": 0.21}]}], "rates": {"°C": [100, 200, 300, 400], "log10_rate_constant_cm3_per_molecule_and_s": {"ωB97M-V": [-19.2, -18.1, -17.3, -16.7], "PW6B95-D3(BJ)": [-17.7, -16.8, -16.3, -15.8], "PBE0-D3(BJ)": [-17.2, -16.5, -16.0, -15.6], "r²SCAN-D4": [-16.6, -16.0, -15.6, -15.2], "CCSD(T)": [-19.3, -18.1, -17.3, -16.7], "range": [2.7, 2.1, 1.7, 1.5]}, "ωB97M-V_log10_chance_per_collision": [-9.9, -8.7, -8.0, -7.5], "ωB97M-V_limited_at_300_°C_by": "a saddle", "ωB97M-V_tunnelling_factor_at_the_highest_saddle": [1.0, 1.0, 1.0, 1.0]}, "run_times": ["search over shapes, conformers and spins, with the learned potential OrbMol-v2, 4 runs (4 to 11 atoms): 13 to 23 s each on 4 vCPUs (AMD EPYC, Intel Xeon).", "ωB97X-D3(BJ) relaxations and vibrations, and single points in four functionals, in PySCF, 4 runs (4 to 11 atoms): 15 to 182 s each on 4 vCPUs (AMD EPYC).", "search for a reaction's path, with the learned potential OrbMol-v2, 2 runs (15 atoms): 221 to 439 s each on 16 vCPUs (AMD EPYC, Intel Xeon).", "ωB97X-D3(BJ) saddle search and vibrations, and single points in four functionals, in PySCF (15 atoms): 1,005 s on 8 vCPUs (Intel Xeon).", "ωB97X-D3(BJ) relaxation of a complex, its vibrations, and single points in four functionals, in PySCF, 2 runs (15 atoms): 562 to 577 s each on 8 vCPUs (AMD EPYC).", "CCSD(T) in a triple-zeta basis, and MP2 in that and a quadruple-zeta one, in PySCF (15 atoms): 903 s on 16 vCPUs (AMD EPYC).", "CCSD(T) in a triple-zeta basis, and MP2 in that and a quadruple-zeta one, in PySCF (11 atoms): 235 s on 8 vCPUs (AMD EPYC).", "CCSD(T) in a triple-zeta basis, and MP2 in that and a quadruple-zeta one, in PySCF, 3 runs (4 to 8 atoms): 7 to 155 s each on 4 vCPUs (AMD EPYC)."]}